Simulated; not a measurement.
{"reaction": "MoO2I2 + H2 → Mo(OH)2I2", "what": "[3+2] addition in the gas: the H–H bond of H2 splits between two oxo ligands, which reduces the Mo.", "about": "One reaction of two uncharged molecules in the gas. The first is a precursor for atomic layer or chemical vapour deposition, a fragment of one or the product of its earlier exchanges, and the other a co-reactant, etchant, by-product or radical that it may meet. Such reactions run where doses overlap, and are only analogues of those on a surface. The reaction was listed by rule, so the same pair may react faster in another way, and its molecules may never have been made. Each is taken as a monomer, though some, such as BH3 and many of Al's, dimerise. Formulas show which atoms are joined, and no multiple bonds.", "method": {"program": "PySCF 2.15.1, in Gaussian basis sets with density fitting. Elements beyond Kr have scalar-relativistic core potentials, and lighter ones no relativity.", "search": "The learned potential OrbMol-v2 searched each molecule's shapes, conformers and spins. It sought the path from random guesses with the bonds half made, and by drawing the free molecules together, and followed each saddle down on both sides. Isomers of one complex are taken to interconvert freely.", "structures": "The lowest few forms of each molecule and the lowest path's saddles were relaxed in ωB97X-D3(BJ), in def2-TZVP with def2-SVP on C and H. So were that path's intermediates, and the reactants' complex and the deepest one where the potential binds them by over 34 kJ/mol, in one whole spin. That functional also gave the harmonic vibrations (by finite differences), the dipoles, the Mayer bond orders and the Hirshfeld charges, whose free atoms are spherical, spin-restricted Hartree–Fock ones.", "energies": "Single points on those structures in def2-TZVPD, with no counterpoise correction. ωB97M-V is the main method, and each molecule has the spin that is lowest in it. Open shells are unrestricted, and so is a singlet saddle, pair's complex or molecule with a partly filled d shell, where ωB97X-D3(BJ) finds that lower. Those states were tested for stability only in that functional, from which the others start. The d⁰ molecules of Cr, Ru and Os were tested too, unless a doubt says otherwise, but are taken as open shells only where all four functionals prefer that by 8 kJ/mol or more, since exact exchange favours it. Other singlet molecules are restricted and untested. r²SCAN has no exact exchange, and usually puts barriers too low. Spin–orbit coupling is left out, but for the levels of free O, OH and halogen atoms, which are from separate first-order PBE0 runs in our DFT code.", "CCSD(T)": "On restricted Hartree–Fock orbitals with a frozen core, in def2-TZVPP, plus MP2's change on going to def2-QZVPP. It isn't extrapolated to a complete basis. Transition metals' outer s and p shells, and the d shells of Ga to Br and In to I, are correlated in these valence bases with no counterpoise correction, which overbinds their saddles and complexes (by up to 26 kJ/mol, or 39%, in a few tests in MP2).", "thermal_terms": "Ideal gases at 1 bar, of rigid rotors with unscaled harmonic vibrations, each in one conformer. The entropy of modes under about 100 cm⁻¹ is damped by Grimme's formula. All the methods share these terms.", "rates": "Transition-state theory from the free reactants over each saddle, with Eckart's tunnelling. That is in series with their meeting, as hard spheres 5 Å across, and with the products' parting, by detailed balance with such a meeting (or for a single product, with its falling apart at kT/h). They're forward rates, in the limit of high pressure, with any complex in a steady state. An error of 10 kJ/mol changes one eightfold at 300 °C. The shared entropies' error can be tenfold too, and isn't in the spread."}, "known_errors": ["Against measurements on small molecules, ωB97M-V missed three of our five marks. Its reaction enthalpies are off by 7 kJ/mol on average (8%) in 27 cases with no transition metal, which passed, and by 20 (24%) in 14 with one, which missed. Its 16 rates of abstraction are off threefold on average, which passed. Its 12 other rates are off twentyfold, and their changes between like cases by 106%, which missed. The worst are its only two of transition metals: Ti(NMe2)4 with NH3 is ten million times too slow, for no known reason, and Fe(CO)4 with H2, which changes spin, 20,000 times too fast. Its 20 activation energies are off by 7 kJ/mol (42%), which missed. In that order CCSD(T), which lacks that Ti case, is off by 6%, 16%, elevenfold, eightfold and 21%. Four more cases have no calculated rate. Nearly all the rates are of silanes and germanes, and none is of Mo, W, Ru, Rh or Ir, nor of an exchange between centres, a silylation, an addition to an oxo or a transfer of O.", "In 47 random cases with a rate, most of them small, a separate search from other random starts gave one over ten times higher in 1 (2%), by 300,000 times, and over ten times lower in 2.", "DFT refines only the potential's lowest saddle for a stage, unless that fails. "], "molecules": {"MoO2I2": {"spin": "singlet", "charges_e": ["Mo +0.75"], "dipole_D": 1.74, "symmetry_number": 2}, "H2": {"spin": "singlet", "reacting_bonds": ["H–H 0.76 Å, order 1.00"], "dipole_D": 0.0, "symmetry_number": 2}, "Mo(OH)2I2": {"spin": "triplet", "other_spins_over_it_kJ_mol": {"singlet, as one determinant that mixes spins (⟨S²⟩ is 1.00 in ωB97M-V), so the pure spin's gap can be twice this": {"ωB97M-V": 36.1, "PW6B95-D3(BJ)": 32.1, "PBE0-D3(BJ)": 34.9, "r²SCAN-D4": 40.5}}, "reacting_bonds": ["H–O 0.97 Å, order 0.93"], "charges_e": ["Mo +0.64"], "dipole_D": 1.57, "symmetry_number": 1}}, "the_parted_bond_in_the_product": "H–H 4.23 Å, order 0.00", "reaction_enthalpy_at_298_K_kJ_mol": {"ωB97M-V": -23.0, "PW6B95-D3(BJ)": 2.0, "PBE0-D3(BJ)": -8.0, "r²SCAN-D4": 43.6, "CCSD(T)": 38.8, "range": "66.6 kJ/mol, 289% of their mean size", "signs": "differ"}, "of_which_zero_point_kJ_mol": 25.4, "reaction_entropy_at_298_K_J_mol_K": -89.8, "ωB97M-V_reaction_free_energy_at_1_bar_kJ_mol": {"100 °C": 10.8, "200 °C": 20.3, "300 °C": 29.8, "400 °C": 39.3}, "paths": [{"whole_spin": "singlet", "tries": 192, "path": "The lowest found. A lower one may exist.", "stages": [{"saddle_between": "the reactants' complex and the product, by descents in DFT", "imaginary_mode_cm-1": "2090i", "enthalpy_over_the_free_reactants_at_298_K_kJ_mol": {"ωB97M-V": 218.0, "PW6B95-D3(BJ)": 212.9, "PBE0-D3(BJ)": 198.0, "r²SCAN-D4": 200.6, "CCSD(T)": 211.6, "range": "20.0 kJ/mol, 10% of their mean size", "signs": "agree"}, "of_which_zero_point_kJ_mol": 7.4, "entropy_at_298_K_J_mol_K": -126.7, "parting": ["H–H 1.08 Å, order 0.41"], "forming": ["H–O 1.27 Å, order 0.45", "H–O 1.27 Å, order 0.45"], "other_bonds_between_the_two": ["Mo–H 2.39 Å, order 0.19", "Mo–H 2.39 Å, order 0.19"], "charge_on_the_first_reactants_atoms_e": -0.1, "structure_Å": "Mo 0.00 0.00 0.00; I -0.73 1.74 -1.73; I -1.77 -1.55 1.01; O 1.40 -0.89 -0.53; O 1.00 0.71 1.23; H 2.15 0.19 1.04; H 2.32 -0.52 0.25"}]}, {"whole_spin": "triplet", "tries": 240, "path": "None was found, which doesn't show that the reaction is slow."}], "rates": {"whole_spin": "singlet", "caution": "Some of these results are doubtful; see the notes after them.", "°C": [100, 200, 300, 400], "log10_rate_constant_cm3_per_molecule_and_s": {"ωB97M-V": [-40.6, -35.8, -32.0, -29.2], "PW6B95-D3(BJ)": [-40.0, -35.3, -31.6, -28.8], "PBE0-D3(BJ)": [-38.0, -33.7, -30.2, -27.7], "r²SCAN-D4": [-38.6, -34.0, -30.5, -27.9], "CCSD(T)": [-40.0, -35.2, -31.5, -28.7], "range": [2.6, 2.1, 1.8, 1.5]}, "ωB97M-V_log10_chance_per_collision": [-31.8, -27.1, -23.3, -20.6], "ωB97M-V_limited_at_300_°C_by": "a saddle", "ωB97M-V_tunnelling_factor_at_the_highest_saddle": [980.0, 15.0, 4.5, 2.7], "notes_on_the_results": {"caution": ["The triplet path has no rate, and may lie lower, so the real rate may be far higher than the one given."]}}, "doubts": ["A single product has to lose its energy in collisions, so at a reactor's low pressure the rate can be far lower, or the product may fall apart in another way.", "Some of these results are doubtful; see the notes after them."], "notes_on_the_results": {"doubts": ["The rate is the singlet path's, which the products in their lowest spins can reach only by a change of spin. That crossing wasn't calculated, and can make it far slower, unless they can first form in that spin at little cost.", "The triplet path has no rate, and may lie lower, so the real rate may be far higher than the one given."]}, "run_times": ["search over shapes, conformers and spins, with the learned potential OrbMol-v2, 3 runs (2 to 7 atoms): 12 to 51 s each on 4 vCPUs (AMD EPYC, Intel Xeon).", "ωB97X-D3(BJ) relaxations and vibrations, and single points in four functionals, in PySCF (5 atoms): 438 s on 8 vCPUs (AMD EPYC).", "ωB97X-D3(BJ) relaxations and vibrations, and single points in four functionals, in PySCF (2 atoms): 8 s on 4 vCPUs (AMD EPYC).", "ωB97X-D3(BJ) relaxations and vibrations, and single points in four functionals, in PySCF (7 atoms): 6,163 s on 16 vCPUs (AMD EPYC).", "search for a reaction's path, with the learned potential OrbMol-v2, 4 runs (7 atoms): 108 to 169 s each on 16 vCPUs (AMD EPYC, Intel Xeon).", "ωB97X-D3(BJ) saddle search and vibrations, and single points in four functionals, in PySCF (7 atoms): 1,429 s on 8 vCPUs (AMD EPYC).", "CCSD(T) in a triple-zeta basis, and MP2 in that and a quadruple-zeta one, in PySCF, 2 runs (7 atoms): 900 to 5,301 s each on 16 vCPUs (AMD EPYC).", "CCSD(T) in a triple-zeta basis, and MP2 in that and a quadruple-zeta one, in PySCF (5 atoms): 1,362 s on 8 vCPUs (AMD EPYC).", "CCSD(T) in a triple-zeta basis, and MP2 in that and a quadruple-zeta one, in PySCF (2 atoms): 4 s on 4 vCPUs (AMD EPYC)."]}